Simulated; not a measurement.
{"formula": "La6MgGe2Se14", "space_group": "P3", "property": "orbital make-up of the electronic states", "method": {"name": "r²SCAN+rVV10, with Löwdin's projections of the states", "program": "our DFT code", "known_error": "In our tests on 61 crystals, our DFT code and VASP agreed within 0.05 eV on a centre and 1 point on a share nine times in ten, but another choice of orbitals often changes a share by 10 to 60% of itself, and typically moves a centre by 0.1 eV, or by 0.3 for an early metal's d and 0.7 for a metal's p."}, "notes": ["Our DFT code projects the states on free atoms' orbitals, made orthogonal by Löwdin's method, and our own script averages over energy, so counts and shares are approximate.", "A shell's centre is the mean energy of the middle 80% of its filled states, over all its element's atoms, and its marks are the means around their 10% and 90% points. Its count includes its share of the bonds, so a formally empty shell has one too.", "Energies are from the valence-band top, and states are counted down to −12 eV, or −17 for La 5d, Ge 4s, Ge 4p and Se 4p. A shell may have gaps between its marks, so its centre is a mean and needn't be a level. Weight in a distant band can pull a mark far out, and the centre too.", "The shares of the highest filled and the lowest empty state are means over any states that are degenerate with them. Those within 0.3 eV can differ, since a flatter band nearby can outweigh that state.", "The rest of the states lies in shells that aren't named, such as most elements' outer s, or in no orbital, as between the atoms. Most metals' empty p shells aren't projected on, so their neighbours' counts and shares take in part of that weight.", "The d shell of La is wide enough to take in part of the neighbours' states, so its weight in the filled states can be too high.", "The f shell of La is empty in the free atom, so its count is mixed in from other states, and its weight in the filled states depends much on the projection.", "r²SCAN puts the empty f levels of La too low, so their share of the lowest empty states can be too high.", "These states are calculated without spin–orbit coupling, which would split Se 4p.", "The remaining notes are on the crystal's structure and ground state.", "The gap in r²SCAN+rVV10 is typically 20 to 30% too narrow, by our tests."], "structure": {"cell": {"a": 10.759, "c": 6.089}, "sites": [["La", "3d", 0.1294, 0.3574, 0], ["La", "3d", 0.3571, 0.2267, 0.4944], ["Mg", "1a", 0, 0, 0.7634], ["Ge", "1b", "1/3", "2/3", 0.4156], ["Ge", "1c", "2/3", "1/3", 0.9076], ["Se", "1b", "1/3", "2/3", 0.7956], ["Se", "1c", "2/3", "1/3", 0.2884], ["Se", "3d", 0.0915, 0.2482, 0.524], ["Se", "3d", 0.1016, 0.5823, 0.2638], ["Se", "3d", 0.2481, 0.159, 0.0045], ["Se", "3d", 0.5199, 0.1012, 0.758]], "relaxed_in": "r²SCAN+rVV10", "starting_structure": "a guess, made by putting other elements into another crystal's structure, and relaxing or resizing it with learned potentials"}, "values": {"filled_shells": {"La 5d": {"electrons_per_atom": 1.8, "centre_eV": null, "lower_mark_eV": null, "upper_mark_eV": -1.1}, "La 4f": {"electrons_per_atom": 0.2, "centre_eV": -1.41, "lower_mark_eV": -3.5, "upper_mark_eV": -0.5}, "Ge 4s": {"electrons_per_atom": 1.3, "centre_eV": -9.59, "lower_mark_eV": -13.8, "upper_mark_eV": -6.6}, "Ge 4p": {"electrons_per_atom": 2.3, "centre_eV": null, "lower_mark_eV": null, "upper_mark_eV": -2.4}, "Se 4p": {"electrons_per_atom": 4.6, "centre_eV": -2.11, "lower_mark_eV": -4.4, "upper_mark_eV": -0.7}}, "shares_within_0.3_eV_of_the_valence_band_top_percent": {"Se 4p": 90, "La 5d": 3, "La 4f": 3, "Ge 4p": 1, "the rest": 3}, "shares_within_0.3_eV_of_the_conduction_band_bottom_percent": {"Se 4p": 35, "La 5d": 22, "Ge 4s": 22, "La 4f": 12, "Ge 4p": 1, "the rest": 8}, "shares_of_the_highest_filled_state_percent": {"Se 4p": 93, "La 4f": 2, "La 5d": 2, "the rest": 3}, "shares_of_the_lowest_empty_state_percent": {"Se 4p": 37, "Ge 4s": 25, "La 5d": 14, "La 4f": 12, "Ge 4p": 1, "the rest": 10}}, "ground_state": {"method": "r²SCAN+rVV10", "program": "our DFT code", "energy_above_hull_meV_per_atom": 0, "magnetic_order": "none"}, "notes_on_the_results": {"notes": ["Part of La 5d lies far down, among the s bands, which pull its lower mark down to −11.4 eV, and can pull its centre too, which comes out at −3.18 eV, so neither is given as a value.", "Part of Ge 4p lies far down, among the s bands, which pull its lower mark down to −12.6 eV, and can pull its centre too, which comes out at −5.77 eV, so neither is given as a value."]}, "run_times": {"this_property": ["Our DFT code, r²SCAN+rVV10 single point with density of states (23 atoms, 36 k-points, 324-point k-mesh for the density of states): 2.7 min on 16 vCPUs (AMD EPYC)."]}}